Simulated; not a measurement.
{"material": "Pnma LaYO₃(001) on F-43m HoNiSb(110)", "family": "junctions of semiconductors and insulators", "design": {"substrate": "HoNiSb", "film": "LaYO3", "fit": 1}, "method": "One abrupt interface between two stoichiometric slabs in vacuum, at 0 K, with the film strained to the substrate. Indices are on the axes of each space group's standard setting. Each crystal was relaxed beforehand in r²SCAN+rVV10 in VASP. The learned potential PET-MAD ranked its faces and endings, and with D3 chose the arrangement, and but for magnetic metals and some other magnets set the film's thinning and inner displacements and each slab's far face, which DFT holds as they are. r²SCAN+rVV10 in our DFT code (PAW, 480 eV, dipole correction) relaxed up to 6 Å on each side of the interface, and the same atoms of each slab alone, for up to three pairs of endings. The values are those of the pair with the highest work of separation less the cost of its two cuts, which is the potential's less what the bare slabs gain in DFT. Band edges are those of the unstrained bulk crystals in HSE06, plus any spin–orbit shift from r²SCAN in VASP, lined up by the atoms' potentials in each slab's middle, and followed to the interface along any field there.", "check_against_measurements": {"summary": "The valence offsets were compared with published measurements on 103 pairs, whatever face was measured, and the conduction offsets on 40, many of them derived from measured gaps. They were 0.91 and 0.93 eV off (root mean square). Half of the valence offsets were within 0.38 eV, but 19 missed by over 1 eV, and the worst by 3.9 eV. Sorted afterwards, those with a face that is said to be made neutral by a partly filled plane, or with a warning of a field, did no better than predicting no change, and those with a gap of over 6 eV were about 1.2 eV off. The work and the dipole are unchecked. About a fifth of the library was added after this comparison: most of its magnets, ordered alloys and semimetals, every crystal of over 24 atoms, and those with Pr, Nd or a noble gas.", "properties": {"valence offset": {"bar": "missed, with a mean error in a change of 0.92 eV, against a bar of 0.35 and 1.76 for predicting no change", "least_change_taken_as_resolved": "0.95 eV"}, "conduction offset": {"bar": "missed, with a mean error in a change of 0.70 eV, against a bar of 0.35 and 1.42 for predicting no change", "least_change_taken_as_resolved": "0.95 eV"}}}, "known_limit": "Where our DFT code holds a lanthanide's 4f shell in the core, it uses pslibrary's PAW files with an added f projector. That projector was set by agreement with VASP, so a repeat in VASP isn't wholly independent.", "warnings": ["The 4f electrons of Ho are held in the core, as for a trivalent atom, by pslibrary's PAW files with an added f projector that was set by agreement with VASP.", "Nothing tests how far the two crystals would react in time, or whether this interface could be grown. Other faces, endings or oxygen contents can give very different values."], "caution": "Some of these results are doubtful; see the notes after them.", "substrate": {"formula": "HoNiSb", "space_group": "F-43m", "lattice_lengths_A": [6.273, 6.273, 6.273], "face": "(110)", "cells_in_the_ending": 1, "outer_planes_before_relaxing": "HoNiSb, HoNiSb at 2.2 Å", "on_the_relaxed_bare_face": "each element's outermost atom lies at a depth of 0.0 Å for Sb, 0.1 Å for Ho and 0.3 Å for Ni", "hse06_gap_eV": 0.41, "r2scan_rvv10_gap_without_spin_orbit_coupling_eV": 0.39, "spin_orbit_coupling_included": true, "bare_ionisation_energy_eV": 3.89, "bare_electron_affinity_eV": 3.47}, "film": {"formula": "LaYO3", "space_group": "Pnma", "lattice_lengths_A": [6.075, 8.487, 5.868], "face": "(001)", "cells_in_the_ending": 1, "outer_planes_before_relaxing": "O₂, O at 0.4 Å, La₂Y₂ at 1.1 Å, O at 1.9 Å", "on_the_relaxed_bare_face": "each element's outermost atom lies at a depth of 0.0 Å for O, 0.6 Å for La and 0.8 Å for Y", "note": "The lattice lengths are the unstrained crystal's, and the bare levels the strained film's.", "hse06_gap_eV": 6.36, "r2scan_rvv10_gap_without_spin_orbit_coupling_eV": 4.99, "spin_orbit_coupling_included": true, "bare_ionisation_energy_eV": 5.65, "bare_electron_affinity_eV": -0.71}, "fit": "1 cell of LaYO₃(001) on 2 of HoNiSb(110), with [100] along [001], in 55.6 Å² and 130 atoms; the film is strained by +4.5% and +3.3% in the plane and −3.3% along its normal", "values": {"valence_offset_eV": -3.97, "conduction_offset_eV": 1.97, "work_of_separation_J_per_m2": 2.05, "shortest_distance_across_A": 1.95, "interface_dipole_eV": -2.21, "alignment": "straddling (type I), with the lower conduction edge in HoNiSb and the higher valence edge in HoNiSb"}, "standard_errors": {}, "definitions": {"valence_offset_eV": "The film's valence edge less the substrate's.", "conduction_offset_eV": "The film's conduction edge less the substrate's.", "work_of_separation_J_per_m2": "The energy to part the interface into two relaxed slabs, with the film still strained.", "shortest_distance_across_A": "The shortest distance between an atom of the substrate and one of the film.", "interface_dipole_eV": "How far joining raises the film's levels against the substrate's, from where a common vacuum level puts them."}, "search": ["the learned potential PET-MAD, with D3's dispersion, relaxed 32 placings, and has a work of separation of 2.00 J/m² for this one", "HoNiSb ends, before relaxing and in one cell of its face, in HoNiSb, HoNiSb at 2.2 Å", "LaYO₃ ends, before relaxing and in one cell of its face, in O₂, O at 0.4 Å, La₂Y₂ at 1.1 Å, O at 1.9 Å", "the potential has no spin, and was given Y in place of Ho"], "other_endings": [], "bonding": "shortest distance across 1.95 Å (O–Ni, the film's atom first); contacts within 1.17 times their covalent radii and 0.7 Å of both atoms' shortest: O–Ni 1.8 per nm² at 1.95 Å, O–Ho 7.2 per nm² at 2.15–2.29 Å, Y–Sb 3.6 per nm² at 3.20–3.24 Å, La–Sb 7.2 per nm² at 3.51–3.79 Å, Y–Ni 1.8 per nm² at 3.56 Å", "structure": {"cell_A": [[0.0, 6.273, 0.0], [-8.871, 0.0, 0.0], [0.0, 0.0, 53.76]], "symbols": "Ho Ni Sb Ho Ni Sb Ho Ni Sb Ho Ni Sb Ho Ni Sb Ho Ni Sb Ho Ni Sb Ho Ni Sb Ho Ni Sb Ho Ni Sb Ho Ni Sb Ho Ni Sb Ho Ni Sb Ho Ni Sb Ho Ni Sb Ho Ni Sb Ho Ni Sb Ho Ni Sb Ho Ni Sb Ho Ni Sb O O O La Y Y La O O O O O O La Y Y La O O O O O O La Y Y La O O O O O O La Y Y La O O O O O O La Y Y La O O O O O O La Y Y La O O O O O O La Y Y La O O O", "substrate_atoms": 60, "positions_from_the_learned_potential_A": [[-2.22, 3.19, 6.63], [-4.44, 1.5, 6.83], [-2.22, 0.06, 6.57], [-4.44, 6.27, 8.89], [-2.22, 4.68, 8.89], [-4.44, 3.15, 8.87], [-2.22, 3.14, 11.13], [-4.44, 1.57, 11.13], [-2.22, 0.0, 11.13], [-4.44, 0.0, 13.35], [-2.22, 4.7, 13.35], [-4.44, 3.14, 13.35], [-2.22, 3.14, 15.56], [-4.44, 1.57, 15.56], [-2.22, 0.0, 15.56], [-4.44, 0.0, 17.78], [-2.22, 4.7, 17.78], [-4.44, 3.14, 17.78], [-2.22, 3.14, 20.0], [-4.44, 1.57, 20.0], [-2.22, 0.0, 20.0], [-4.47, 0.0, 22.22], [-2.21, 4.7, 22.21], [-4.43, 3.14, 22.26], [-2.21, 3.22, 24.57], [-4.44, 1.57, 24.45], [-2.21, 0.1, 24.27], [-4.23, 6.07, 26.59], [-2.22, 4.05, 27.33], [-4.44, 2.91, 26.79], [-6.66, 3.19, 6.63], [-0.0, 1.5, 6.83], [-6.65, 0.06, 6.57], [-8.87, 6.27, 8.89], [-6.65, 4.68, 8.89], [-0.0, 3.15, 8.87], [-6.65, 3.14, 11.13], [0.0, 1.57, 11.13], [-6.65, 0.0, 11.13], [-8.87, 0.0, 13.35], [-6.65, 4.7, 13.35], [0.0, 3.14, 13.35], [-6.65, 3.14, 15.56], [0.0, 1.57, 15.56], [-6.65, 0.0, 15.56], [0.0, 0.0, 17.78], [-6.65, 4.7, 17.78], [-8.87, 3.14, 17.78], [-6.65, 3.14, 20.0], [-8.87, 1.57, 20.0], [-6.65, 0.0, 20.0], [-8.84, 0.01, 22.22], [-6.66, 4.69, 22.25], [-0.0, 3.15, 22.26], [-6.65, 3.16, 24.52], [-8.87, 1.57, 24.49], [-6.68, 6.27, 24.54], [-0.31, 6.09, 26.71], [-6.64, 4.57, 26.83], [-8.82, 3.04, 26.78], [-8.82, 2.15, 47.19], [-3.89, 2.15, 47.18], [-6.35, 3.78, 46.59], [-1.91, 1.08, 46.59], [-4.13, 4.18, 46.37], [-8.57, 4.18, 46.38], [-6.35, 1.46, 46.63], [-1.92, 4.86, 46.14], [-7.85, 6.27, 45.44], [-4.85, 6.27, 45.44], [-8.3, 3.41, 44.44], [-4.41, 3.42, 44.44], [-1.91, 1.64, 44.41], [-6.36, 4.81, 43.85], [-4.14, 1.3, 43.67], [-8.55, 1.29, 43.67], [-1.91, 4.06, 43.48], [-6.35, 0.98, 42.97], [-0.35, 5.69, 42.56], [-3.45, 5.73, 42.53], [-0.35, 2.56, 41.91], [-3.46, 2.59, 41.93], [-6.35, 4.08, 41.55], [-1.91, 0.98, 40.96], [-4.13, 4.45, 40.81], [-8.56, 4.45, 40.82], [-6.35, 1.65, 40.67], [-1.91, 4.83, 40.08], [-7.91, 0.08, 39.73], [-4.81, 0.03, 39.7], [-7.91, 3.21, 39.07], [-4.81, 3.18, 39.09], [-1.91, 1.69, 38.71], [-6.35, 4.79, 38.12], [-4.13, 1.32, 37.98], [-8.57, 1.31, 37.98], [-1.91, 4.12, 37.83], [-6.35, 0.94, 37.24], [-0.35, 5.69, 36.89], [-3.45, 5.73, 36.86], [-0.35, 2.56, 36.23], [-3.46, 2.59, 36.25], [-6.35, 4.08, 35.88], [-1.91, 0.98, 35.28], [-4.13, 4.45, 35.14], [-8.56, 4.45, 35.14], [-6.35, 1.65, 35.0], [-1.91, 4.83, 34.4], [-7.91, 0.08, 34.05], [-4.81, 0.03, 34.02], [-7.9, 3.11, 33.44], [-4.82, 3.16, 33.4], [-1.91, 1.66, 32.98], [-6.43, 4.78, 32.58], [-4.14, 1.34, 32.23], [-8.6, 1.28, 32.29], [-1.88, 4.15, 32.18], [-6.34, 0.84, 31.42], [-0.06, 5.44, 31.47], [-3.31, 5.9, 30.93], [-0.29, 2.64, 30.54], [-3.39, 2.82, 30.64], [-6.31, 3.89, 30.32], [-1.95, 1.43, 29.36], [-4.33, 4.55, 29.54], [-8.29, 4.49, 29.62], [-6.66, 1.5, 29.2], [-2.44, 5.91, 27.89], [-8.61, 0.25, 28.78], [-5.63, 5.92, 28.28]], "relaxed_positions_A": [[-2.22, 3.19, 6.63], [-4.44, 1.5, 6.83], [-2.22, 0.06, 6.57], [-4.44, 6.27, 8.89], [-2.22, 4.68, 8.89], [-4.44, 3.15, 8.87], [-2.22, 3.14, 11.13], [-4.44, 1.57, 11.13], [-2.22, 0.0, 11.13], [-4.44, 0.0, 13.35], [-2.22, 4.7, 13.35], [-4.44, 3.14, 13.35], [-2.22, 3.14, 15.56], [-4.44, 1.57, 15.56], [-2.22, 0.0, 15.56], [-4.44, 0.0, 17.78], [-2.22, 4.7, 17.78], [-4.44, 3.14, 17.78], [-2.22, 3.14, 20.0], [-4.44, 1.57, 20.0], [-2.22, 0.0, 20.0], [-4.47, 0.01, 22.2], [-2.21, 4.7, 22.19], [-4.42, 3.15, 22.23], [-2.21, 3.21, 24.53], [-4.43, 1.57, 24.41], [-2.21, 0.09, 24.25], [-4.2, 6.11, 26.6], [-2.21, 4.1, 27.34], [-4.45, 2.97, 26.76], [-6.66, 3.19, 6.63], [-0.0, 1.5, 6.83], [-6.65, 0.06, 6.57], [-8.87, 6.27, 8.89], [-6.65, 4.68, 8.89], [-0.0, 3.15, 8.87], [-6.65, 3.14, 11.13], [0.0, 1.57, 11.13], [-6.65, 0.0, 11.13], [-8.87, 0.0, 13.35], [-6.65, 4.7, 13.35], [0.0, 3.14, 13.35], [-6.65, 3.14, 15.56], [0.0, 1.57, 15.56], [-6.65, 0.0, 15.56], [0.0, 0.0, 17.78], [-6.65, 4.7, 17.78], [-8.87, 3.14, 17.78], [-6.65, 3.14, 20.0], [-8.87, 1.57, 20.0], [-6.65, 0.0, 20.0], [-8.83, 0.01, 22.2], [-6.65, 4.69, 22.22], [-0.01, 3.15, 22.23], [-6.65, 3.13, 24.44], [-8.87, 1.56, 24.42], [-6.66, 6.27, 24.52], [-0.25, 6.1, 26.64], [-6.64, 4.53, 26.51], [-8.83, 3.01, 26.75], [-8.85, 2.1, 47.19], [-3.92, 2.1, 47.18], [-6.39, 3.73, 46.59], [-1.95, 1.03, 46.6], [-4.17, 4.13, 46.38], [-8.6, 4.13, 46.38], [-6.38, 1.41, 46.63], [-1.95, 4.81, 46.15], [-7.88, 6.22, 45.44], [-4.88, 6.22, 45.44], [-8.33, 3.37, 44.45], [-4.44, 3.38, 44.44], [-1.94, 1.59, 44.41], [-6.39, 4.76, 43.86], [-4.18, 1.25, 43.68], [-8.58, 1.24, 43.68], [-1.95, 4.01, 43.49], [-6.38, 0.93, 42.97], [-0.38, 5.64, 42.57], [-3.48, 5.68, 42.54], [-0.39, 2.51, 41.91], [-3.49, 2.54, 41.93], [-6.38, 4.03, 41.55], [-1.94, 0.93, 40.96], [-4.16, 4.4, 40.82], [-8.6, 4.4, 40.82], [-6.38, 1.6, 40.67], [-1.94, 4.78, 40.08], [-7.95, 0.03, 39.73], [-4.85, -0.01, 39.7], [-7.94, 3.16, 39.07], [-4.84, 3.13, 39.1], [-1.94, 1.64, 38.72], [-6.38, 4.74, 38.12], [-4.16, 1.27, 37.98], [-8.6, 1.26, 37.98], [-1.94, 4.07, 37.84], [-6.38, 0.89, 37.24], [-0.38, 5.64, 36.89], [-3.48, 5.68, 36.86], [-0.39, 2.51, 36.24], [-3.49, 2.54, 36.26], [-6.38, 4.03, 35.88], [-1.94, 0.93, 35.29], [-4.16, 4.4, 35.14], [-8.6, 4.4, 35.15], [-6.38, 1.6, 35.0], [-1.94, 4.78, 34.41], [-7.95, 0.03, 34.06], [-4.85, -0.01, 34.03], [-7.94, 3.08, 33.45], [-4.82, 3.12, 33.41], [-1.94, 1.61, 33.02], [-6.44, 4.75, 32.56], [-4.16, 1.25, 32.23], [-8.63, 1.23, 32.28], [-1.93, 4.06, 32.19], [-6.39, 0.83, 31.5], [-0.1, 5.4, 31.45], [-3.44, 5.66, 31.15], [-0.35, 2.58, 30.54], [-3.46, 2.67, 30.6], [-6.38, 3.92, 30.27], [-1.96, 1.5, 29.2], [-4.36, 4.49, 29.58], [-8.38, 4.46, 29.61], [-6.6, 1.49, 29.22], [-2.27, 6.01, 27.73], [-8.46, 0.16, 28.69], [-5.14, 6.23, 28.53]], "largest_force_eV_per_A": 0.052}, "notes_on_the_results": {"warnings": ["The slab of LaYO₃ carries a field, by which its levels are put 0.20 eV lower at the interface than in its middle. The values are less sure for that.", "In the slab of LaYO₃, the elements' potentials have shifted from the bulk's by amounts that differ by 0.38 eV, and their mean places its edges.", "The joined cell has rearranged, moving an atom of O in LaYO₃ by 1.6 Å, and another search could end elsewhere.", "The crystals have begun to react or mix, and the values include that. These atoms have lost at least half of their shortest bonds to their own crystal, and are bonded to the other: 1 O of LaYO₃ (from Y to Ni)."]}, "run_times": ["structure search with the learned potential PET-MAD and D3 (130 atoms): 383 s on 16 vCPUs (AMD EPYC).", "r²SCAN+rVV10 potentials and edges of a bulk crystal in our DFT code, 2 runs (3 to 20 atoms): 6 to 8 s each on 16 vCPUs (AMD EPYC).", "HSE06 band edges of a bulk crystal in our DFT code (3 atoms): 23 s on 16 vCPUs (AMD EPYC).", "HSE06 band edges of a bulk crystal in our DFT code (20 atoms): 29 s on 60 vCPUs (AMD EPYC).", "r²SCAN+rVV10 relaxation of a slab in our DFT code, 3 runs (60 to 130 atoms): 78 to 564 s each on 16 vCPUs (AMD EPYC, Intel Xeon).", "r²SCAN+rVV10 single point of a slab in our DFT code, 3 runs (60 to 130 atoms): 52 to 307 s each on 16 vCPUs (AMD EPYC)."]}